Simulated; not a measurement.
{"formula": "Ra3Cr2H12", "space_group": "P-3m1", "property": "effective masses", "method": {"name": "r²SCAN without spin–orbit coupling or phonons, as the bare bands' conductivity masses, averaged over each edge's carriers at 300 K", "program": "The DFT code and BoltzTraP2 26.3.1"}, "notes": ["A carrier's mass is the harmonic mean over directions.", "The distance to the next band is the least at one k-point, among the states within 0.1 eV of the edge.", "The masses are averaged over magnetic domains.", "The moments are held in their order, which a real crystal may have lost at 300 K. Another order, even of nearly the same energy, can halve or double a heavy mass.", "Values are capped at 50 mₑ. A heavier mass is only rough, and the interpolation's noise can make it far too light.", "The remaining notes are on the crystal's structure and ground state.", "Nearly all the compounds of Ra from which the hull is built are copies of like elements' compounds, so a missing competing phase is likelier than usual.", "r²SCAN can choose the wrong magnetic order, or give one to a crystal that really has none."], "caution": "Some of these results are doubtful; see the notes after them.", "structure": {"cell": {"a": 5.602, "c": 9.383}, "sites": [["Ra", "1a", 0, 0, 0], ["Ra", "2d", "1/3", "2/3", 0.3631], ["Cr", "2d", "1/3", "2/3", 0.7602], ["H", "6i", 0.1907, 0.8093, 0.6479], ["H", "6i", 0.4816, 0.5184, 0.8609]], "relaxed_in": "r²SCAN", "starting_structure": "a guess, made by putting other elements into a known structure and scaling its cell"}, "values": {"electron_mass_mₑ": 1.6, "electron_masses_by_direction_mₑ": {"in the ab plane": 1.4, "along c": 2.1}, "electron_density_of_states_mass_mₑ": 2.3, "effective_density_of_conduction_states_at_300_K_per_cm3": 8.9e+19, "distance_to_the_next_conduction_band_of_its_spin_eV": 0.0, "hole_mass_mₑ": "over 50", "hole_masses_by_direction_mₑ": {"in the ab plane": 40, "along c": "over 50"}, "hole_density_of_states_mass_mₑ": 20, "effective_density_of_valence_states_at_300_K_per_cm3": 2.2e+21, "distance_to_the_next_valence_band_of_its_spin_eV": 0.0}, "ground_state": {"method": "r²SCAN", "program": "dft", "energy_above_hull_meV_per_atom": 0, "magnetic_order": "antiferromagnetic"}, "notes_on_the_results": {"notes": ["Holes: 40.4 mₑ in the ab plane and 160 along c, with a harmonic mean of 54. Their density-of-states mass, with all bands and valleys, is 19.9 mₑ. At the edge's own wavevector, the next band of its spin lies 0.10 eV lower. Among the states within 0.1 eV of the edge, that vertical distance falls to zero.", "The magnetic cell is twice as large as the crystal's primitive cell. That folds the bands, so the next band can be the same one, brought from another wavevector.", "The remaining notes are on the crystal's structure and ground state.", "Without a U, the gap in r²SCAN of a compound with moments on an open d shell can be several times too narrow."], "on_the_method": {"known_error": "We have no test on magnets or on bands as narrow as its holes', whose masses depend strongly on the functional, and whose real carriers often hop as small polarons."}}, "run_times": {"this_property": ["r²SCAN single point with band energies, 7 runs (34 atoms, 96 k-points, spin-polarised): from 38 s (bands at 1 k-point) to 4.2 min (bands at 320 k-points) on 16 vCPUs (Intel Xeon), summing to 19 min.", "BoltzTraP2, band interpolation and Boltzmann transport (34 atoms, 24 bands, 549 irreducible k-points): 26 s on 4 vCPUs (AMD EPYC).", "Together these used 5.0 vCPU-hours."]}}